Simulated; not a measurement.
{"series": "Paramagnetic pairs with Sr on a site of Hf in Hf₀.₅Zr₀.₅O₂ in hafnia's polar orthorhombic form, with Hf and Zr in alternate (001) planes, at the charge 0", "what_changes": "its partner (a small v is a vacancy)", "about": "These values are gathered from the members' own records, and the series may have further members that aren't given here. A pair of members is compared in the methods that have both. The methods disagree on it if two put it in opposite orders, each by more than any stated margin, and it's otherwise too close to tell if one is within that margin. Signs are counted likewise. A percentage is null where the mean size is within the margin. Agreement between methods doesn't show that they're right.", "quantities": [{"quantity": "the principal hyperfine coupling of ¹⁷⁷Hf, for the shell and along the axis where it's largest in HSE06, in MHz", "methods_and_checks": ["These are calculated by DFT in VASP, in HSE06, a dielectric-dependent PBE0, r²SCAN and PBEsol, all at HSE06's static structure, with no spin–orbit coupling. Even in the hybrids, a small isotropic part can be off by tens of per cent or more for that reason, as each record's tests on radicals show. Each cell has one k-point. For the same spin density a coupling goes as 1/S. Against measured couplings, HSE06's median error in size was 7% for nuclei other than transition-metal guests' own, which passed our check, and 39% for those, which missed it: d³ and d⁵ ions were too small, and the d⁷ and d⁸ ions of Co, Ni and Cu too large."], "members": [{"member": "F_O, S = 1/2", "note": "on site 2 of O's 4 kinds (2 Hf and 1 Zr at a mean 2.11 Å in the crystal); a small coupling of Zr is rough; never the lowest charge", "HSE06": -25.7, "DD-PBE0": -24.4, "r²SCAN": -24.0, "PBEsol": -19.4}, {"member": "H_i, S = 1/2", "note": "a small coupling of Zr is rough; never the lowest charge", "HSE06": -27.4, "DD-PBE0": -26.0, "r²SCAN": -24.4, "PBEsol": -19.9}, {"member": "La_Hf, S = 1/2", "note": "a small coupling of Zr is rough; perhaps not the lowest state", "HSE06": -26.2, "DD-PBE0": -24.9, "r²SCAN": -23.6, "PBEsol": -19.4}, {"member": "La_Zr, S = 1/2", "note": "a small coupling of Zr is rough", "HSE06": -10.6, "DD-PBE0": -10.2, "r²SCAN": -10.8, "PBEsol": -9.0}, {"member": "N_O, S = 1/2", "note": "on site 2 of O's 4 kinds (2 Hf and 1 Zr at a mean 2.11 Å in the crystal); a small coupling of Zr is rough", "HSE06": -16.7, "DD-PBE0": -16.1, "r²SCAN": -18.5, "PBEsol": -14.9}, {"member": "Sc_Hf, S = 1/2", "note": "a small coupling of Zr is rough; perhaps not the lowest state", "HSE06": -27.1, "DD-PBE0": -25.7, "r²SCAN": -24.3, "PBEsol": -19.9}, {"member": "Ta_Hf, S = 1/2", "note": "a small coupling of Zr is rough; never the lowest charge", "HSE06": -27.5, "DD-PBE0": -26.0, "r²SCAN": -24.5, "PBEsol": -19.9}, {"member": "Y_Hf, S = 1/2", "note": "a small coupling of Zr is rough; perhaps not the lowest state", "HSE06": -5.75, "DD-PBE0": -5.6, "r²SCAN": -6.05, "PBEsol": -5.49}], "agreement": {"margin": 1.0, "all methods": {"on_each_member's_sign": {"agree": 8, "disagree": 0}, "on_each_pair's_order": {"agree": 18, "disagree": 0, "too_close_to_tell": 10}}, "DD-PBE0 against HSE06": {"on_each_member's_sign": {"agree": 8, "disagree": 0}, "on_each_pair's_order": {"agree": 23, "disagree": 0, "too_close_to_tell": 5}, "mean_difference": 1.01, "mean_absolute_difference_as_percent_of_the_mean_size": 4.8, "mean_absolute_difference_in_changes_between_members_as_percent_of_their_mean_size": 6.3}, "r²SCAN against HSE06": {"on_each_member's_sign": {"agree": 8, "disagree": 0}, "on_each_pair's_order": {"agree": 18, "disagree": 0, "too_close_to_tell": 10}, "mean_difference": 1.35, "mean_absolute_difference_as_percent_of_the_mean_size": 9.2, "mean_absolute_difference_in_changes_between_members_as_percent_of_their_mean_size": 22.4}, "PBEsol against HSE06": {"on_each_member's_sign": {"agree": 8, "disagree": 0}, "on_each_pair's_order": {"agree": 18, "disagree": 0, "too_close_to_tell": 10}, "mean_difference": 4.88, "mean_absolute_difference_as_percent_of_the_mean_size": 23.4, "mean_absolute_difference_in_changes_between_members_as_percent_of_their_mean_size": 36.4}}}, {"quantity": "the principal hyperfine coupling of ¹⁷O, for the shell and along the axis where it's largest in HSE06, in MHz", "methods_and_checks": ["These are calculated by DFT in VASP, in HSE06, a dielectric-dependent PBE0, r²SCAN and PBEsol, all at HSE06's static structure, with no spin–orbit coupling. Even in the hybrids, a small isotropic part can be off by tens of per cent or more for that reason, as each record's tests on radicals show. Each cell has one k-point. For the same spin density a coupling goes as 1/S. Against measured couplings, HSE06's median error in size was 7% for nuclei other than transition-metal guests' own, which passed our check, and 39% for those, which missed it: d³ and d⁵ ions were too small, and the d⁷ and d⁸ ions of Co, Ni and Cu too large."], "members": [{"member": "F_O, S = 1/2", "note": "on site 2 of O's 4 kinds (2 Hf and 1 Zr at a mean 2.11 Å in the crystal); a small coupling of Zr is rough; never the lowest charge", "HSE06": -224.0, "DD-PBE0": -216.0, "r²SCAN": -236.0, "PBEsol": -172.0}, {"member": "H_i, S = 1/2", "note": "a small coupling of Zr is rough; never the lowest charge", "HSE06": -250.0, "DD-PBE0": -242.0, "r²SCAN": -269.0, "PBEsol": -194.0}, {"member": "La_Hf, S = 1/2", "note": "a small coupling of Zr is rough; perhaps not the lowest state", "HSE06": -252.0, "DD-PBE0": -244.0, "r²SCAN": -270.0, "PBEsol": -198.0}, {"member": "La_Zr, S = 1/2", "note": "a small coupling of Zr is rough", "HSE06": -227.0, "DD-PBE0": -219.0, "r²SCAN": -236.0, "PBEsol": -169.0}, {"member": "N_O, S = 1/2", "note": "on site 2 of O's 4 kinds (2 Hf and 1 Zr at a mean 2.11 Å in the crystal); a small coupling of Zr is rough", "HSE06": -69.9, "DD-PBE0": -68.7, "r²SCAN": -78.9, "PBEsol": -61.6}, {"member": "Sc_Hf, S = 1/2", "note": "a small coupling of Zr is rough; perhaps not the lowest state", "HSE06": -253.0, "DD-PBE0": -245.0, "r²SCAN": -272.0, "PBEsol": -197.0}, {"member": "Ta_Hf, S = 1/2", "note": "a small coupling of Zr is rough; never the lowest charge", "HSE06": -248.0, "DD-PBE0": -240.0, "r²SCAN": -267.0, "PBEsol": -193.0}, {"member": "Y_Hf, S = 1/2", "note": "a small coupling of Zr is rough; perhaps not the lowest state", "HSE06": -265.0, "DD-PBE0": -254.0, "r²SCAN": -278.0, "PBEsol": -189.0}], "agreement": {"margin": 1.0, "all methods": {"on_each_member's_sign": {"agree": 8, "disagree": 0}, "on_each_pair's_order": {"agree": 20, "disagree": 5, "too_close_to_tell": 3}}, "DD-PBE0 against HSE06": {"on_each_member's_sign": {"agree": 8, "disagree": 0}, "on_each_pair's_order": {"agree": 27, "disagree": 0, "too_close_to_tell": 1}, "mean_difference": 7.53, "mean_absolute_difference_as_percent_of_the_mean_size": 3.4, "mean_absolute_difference_in_changes_between_members_as_percent_of_their_mean_size": 4.3}, "r²SCAN against HSE06": {"on_each_member's_sign": {"agree": 8, "disagree": 0}, "on_each_pair's_order": {"agree": 25, "disagree": 0, "too_close_to_tell": 3}, "mean_difference": -14.8, "mean_absolute_difference_as_percent_of_the_mean_size": 6.6, "mean_absolute_difference_in_changes_between_members_as_percent_of_their_mean_size": 9.2}, "PBEsol against HSE06": {"on_each_member's_sign": {"agree": 8, "disagree": 0}, "on_each_pair's_order": {"agree": 21, "disagree": 5, "too_close_to_tell": 2}, "mean_difference": 51.9, "mean_absolute_difference_as_percent_of_the_mean_size": 23.2, "mean_absolute_difference_in_changes_between_members_as_percent_of_their_mean_size": 32.2}}}, {"quantity": "the principal hyperfine coupling of ⁹¹Zr, for the shell and along the axis where it's largest in HSE06, in MHz", "methods_and_checks": ["These are calculated by DFT in VASP, in HSE06, a dielectric-dependent PBE0, r²SCAN and PBEsol, all at HSE06's static structure, with no spin–orbit coupling. Even in the hybrids, a small isotropic part can be off by tens of per cent or more for that reason, as each record's tests on radicals show. Each cell has one k-point. For the same spin density a coupling goes as 1/S. Against measured couplings, HSE06's median error in size was 7% for nuclei other than transition-metal guests' own, which passed our check, and 39% for those, which missed it: d³ and d⁵ ions were too small, and the d⁷ and d⁸ ions of Co, Ni and Cu too large."], "members": [{"member": "F_O, S = 1/2", "note": "on site 2 of O's 4 kinds (2 Hf and 1 Zr at a mean 2.11 Å in the crystal); a small coupling of Zr is rough; never the lowest charge", "HSE06": 6.98, "DD-PBE0": 6.44, "r²SCAN": 6.42, "PBEsol": 5.55}, {"member": "H_i, S = 1/2", "note": "a small coupling of Zr is rough; never the lowest charge", "HSE06": -26.7, "DD-PBE0": -26.6, "r²SCAN": -25.8, "PBEsol": -23.4}, {"member": "La_Hf, S = 1/2", "note": "a small coupling of Zr is rough; perhaps not the lowest state", "HSE06": -29.3, "DD-PBE0": -29.4, "r²SCAN": -28.0, "PBEsol": -25.5}, {"member": "La_Zr, S = 1/2", "note": "a small coupling of Zr is rough", "HSE06": 14.2, "DD-PBE0": 12.8, "r²SCAN": 12.7, "PBEsol": 10.1}, {"member": "N_O, S = 1/2", "note": "on site 2 of O's 4 kinds (2 Hf and 1 Zr at a mean 2.11 Å in the crystal); a small coupling of Zr is rough", "HSE06": 9.75, "DD-PBE0": 9.2, "r²SCAN": 10.4, "PBEsol": 8.48}, {"member": "Sc_Hf, S = 1/2", "note": "a small coupling of Zr is rough; perhaps not the lowest state", "HSE06": -29.6, "DD-PBE0": -29.8, "r²SCAN": -28.7, "PBEsol": -27.2}, {"member": "Ta_Hf, S = 1/2", "note": "a small coupling of Zr is rough; never the lowest charge", "HSE06": -26.2, "DD-PBE0": -26.4, "r²SCAN": -25.2, "PBEsol": -22.9}, {"member": "Y_Hf, S = 1/2", "note": "a small coupling of Zr is rough; perhaps not the lowest state", "HSE06": 14.2, "DD-PBE0": 12.0, "r²SCAN": 12.0, "PBEsol": 10.2}], "agreement": {"margin": 1.0, "all methods": {"on_each_member's_sign": {"agree": 8, "disagree": 0}, "on_each_pair's_order": {"agree": 25, "disagree": 0, "too_close_to_tell": 3}}, "DD-PBE0 against HSE06": {"on_each_member's_sign": {"agree": 8, "disagree": 0}, "on_each_pair's_order": {"agree": 25, "disagree": 0, "too_close_to_tell": 3}, "mean_difference": -0.636, "mean_absolute_difference_as_percent_of_the_mean_size": 3.4, "mean_absolute_difference_in_changes_between_members_as_percent_of_their_mean_size": 3.6}, "r²SCAN against HSE06": {"on_each_member's_sign": {"agree": 8, "disagree": 0}, "on_each_pair's_order": {"agree": 25, "disagree": 0, "too_close_to_tell": 3}, "mean_difference": 0.0613, "mean_absolute_difference_as_percent_of_the_mean_size": 5.7, "mean_absolute_difference_in_changes_between_members_as_percent_of_their_mean_size": 6.2}, "PBEsol against HSE06": {"on_each_member's_sign": {"agree": 8, "disagree": 0}, "on_each_pair's_order": {"agree": 25, "disagree": 0, "too_close_to_tell": 3}, "mean_difference": 0.25, "mean_absolute_difference_as_percent_of_the_mean_size": 15.0, "mean_absolute_difference_in_changes_between_members_as_percent_of_their_mean_size": 16.4}}}]}